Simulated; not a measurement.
{"reaction": "Si(CH3)2(N(CH3)2)2 + Si(NH2)(OSiH3)3 → Si(CH3)2(NH2)(N(CH3)2) + Si(OSiH3)3(N(CH3)2)", "site": "Si(NH2)(OSiH3)3 stands for an amino group on oxide. The surface is silicon oxynitride.", "what": "Exchange. It breaks Si–N and Si–N, and makes Si–N and Si–N.", "about": "In area-selective deposition, unwanted growth often starts at a few sites or flaws of the surface that should stay bare. This is one first reaction at such a site, of a precursor, a fragment of one, an inhibitor, a co-reactant or a by-product. The second reactant is a small molecule that stands for one site of a surface, and its other groups only cap the bonds that would go on into the solid. It's free in the gas, so it lacks the solid's stiffness, crowding and neighbouring sites, and a cap that bends round and binds can set a value or a trend. Each molecule is taken as a monomer, though some dimerise, as many of Al's do. The entropies and rates are those of two free molecules, so they don't give a chance of sticking to a surface. The reaction was listed by rule, so the same pair may react faster in another way, and its molecules may never have been made. A complex may be held by a cap, and needn't be the lowest. Formulas show which atoms were joined at the start, and no multiple bonds.", "method": {"program": "PySCF 2.15.1, in Gaussian basis sets with density fitting. Elements beyond Kr have scalar-relativistic core potentials, and lighter ones no relativity.", "search": "The learned potential OrbMol-v2 searched each molecule's shapes, conformers and spins. It sought the path from random guesses with the bonds half made, and by drawing the free molecules together, and followed each saddle down on both sides. Isomers of one complex are taken to interconvert freely.", "structures": "The lowest few forms of each molecule and the lowest path's saddles were relaxed in ωB97X-D3(BJ), in def2-TZVP with def2-SVP on C and H. So were that path's intermediates, and the reactants' complex and the deepest one where the potential binds them by over 34 kJ/mol, in one whole spin. That functional also gave the harmonic vibrations (by finite differences), the dipoles, the Mayer bond orders and the Hirshfeld charges, whose free atoms are spherical, spin-restricted Hartree–Fock ones.", "energies": "Single points on those structures in def2-TZVPD, with no counterpoise correction. ωB97M-V is the main method, and each molecule has the spin that is lowest in it. Open shells are unrestricted, and so is a singlet saddle, pair's complex or molecule with a partly filled d shell, where ωB97X-D3(BJ) finds that lower. Those states were tested for stability only in that functional, from which the others start. The d⁰ molecules of Cr, Ru and Os were tested too, unless a doubt says otherwise, but are taken as open shells only where all four functionals prefer that by 8 kJ/mol or more, since exact exchange favours it. Other singlet molecules are restricted and untested. r²SCAN has no exact exchange, and usually puts barriers too low. Spin–orbit coupling is left out, but for the levels of free O, OH and halogen atoms, which are from separate first-order PBE0 runs in our DFT code.", "thermal_terms": "Ideal gases at 1 bar, of rigid rotors with unscaled harmonic vibrations, each in one conformer. The entropy of modes under about 100 cm⁻¹ is damped by Grimme's formula. All the methods share these terms.", "rates": "Transition-state theory from the free reactants over each saddle, with Eckart's tunnelling. That is in series with their meeting, as hard spheres 5 Å across, and with the products' parting, by detailed balance with such a meeting (or for a single product, with its falling apart at kT/h). They're forward rates, in the limit of high pressure, with any complex in a steady state. An error of 10 kJ/mol changes one eightfold at 300 °C. The shared entropies' error can be tenfold too, and isn't in the spread."}, "known_errors": ["Against measurements on small molecules, ωB97M-V missed three of our five marks. Its reaction enthalpies are off by 7 kJ/mol on average (8%) in 27 cases with no transition metal, which passed, and by 20 (24%) in 14 with one, which missed. Its 16 rates of abstraction are off threefold on average, which passed. Its 12 other rates are off twentyfold, and their changes between like cases by 106%, which missed. The worst are its only two of transition metals: Ti(NMe2)4 with NH3 is ten million times too slow, for no known reason, and Fe(CO)4 with H2, which changes spin, 20,000 times too fast. Its 20 activation energies are off by 7 kJ/mol (42%), which missed. In that order CCSD(T), which lacks that Ti case, is off by 6%, 16%, elevenfold, eightfold and 21%. Four more cases have no calculated rate. Nearly all the rates are of silanes and germanes, and none is of Mo, W, Ru, Rh or Ir, nor of an exchange between centres, a silylation, an addition to an oxo or a transfer of O.", "In 47 random cases with a rate, most of them small, a separate search from other random starts gave one over ten times higher in 1 (2%), by 300,000 times, and over ten times lower in 2.", "DFT refines only the potential's lowest saddle for a stage, unless that fails. ", "No site's model was checked against a measurement on a surface. So a small difference between two sites may be chance."], "molecules": {"Si(CH3)2(N(CH3)2)2": {"spin": "singlet", "reacting_bonds": ["Si–N 1.73 Å, order 1.09"], "charges_e": ["Si +0.43"], "dipole_D": 0.1, "symmetry_number": 2}, "Si(NH2)(OSiH3)3": {"spin": "singlet", "reacting_bonds": ["Si–N 1.70 Å, order 1.31"], "charges_e": ["Si +0.58"], "dipole_D": 1.16, "symmetry_number": 1}, "Si(CH3)2(NH2)(N(CH3)2)": {"spin": "singlet", "reacting_bonds": ["Si–N 1.73 Å, order 1.18"], "charges_e": ["Si +0.43"], "dipole_D": 0.47, "symmetry_number": 1}, "Si(OSiH3)3(N(CH3)2)": {"spin": "singlet", "reacting_bonds": ["Si–N 1.69 Å, order 1.21"], "charges_e": ["Si +0.57"], "dipole_D": 1.27, "symmetry_number": 1}}, "reaction_enthalpy_at_298_K_kJ_mol": {"ωB97M-V": -0.3, "PW6B95-D3(BJ)": -0.8, "PBE0-D3(BJ)": -0.3, "r²SCAN-D4": -0.5, "range": "0.5 kJ/mol, of values near zero", "signs": "too near zero to tell"}, "of_which_zero_point_kJ_mol": 0.6, "reaction_entropy_at_298_K_J_mol_K": 5.1, "ωB97M-V_reaction_free_energy_at_1_bar_kJ_mol": {"100 °C": -2.3, "200 °C": -3.1, "300 °C": -3.9, "400 °C": -4.7}, "paths": [{"whole_spin": "singlet", "tries": 272, "path": "The lowest found. A lower one may exist.", "stages": [{"saddle_between": "an intermediate with both the old and the new bonds and the products' complex, by descents in DFT", "imaginary_mode_cm-1": "71i", "enthalpy_over_the_free_reactants_at_298_K_kJ_mol": {"ωB97M-V": 89.3, "PW6B95-D3(BJ)": 84.2, "PBE0-D3(BJ)": 88.1, "r²SCAN-D4": 91.6, "range": "7.4 kJ/mol, 8% of their mean size", "signs": "agree"}, "of_which_zero_point_kJ_mol": 20.8, "entropy_at_298_K_J_mol_K": -286.2, "parting": ["Si–N 2.14 Å, order 0.49", "Si–N 1.92 Å, order 0.84"], "forming": ["Si–N 1.97 Å, order 0.72", "Si–N 1.84 Å, order 0.82"], "charge_on_the_first_reactants_atoms_e": 0.16, "structure_Å": "C 0.00 0.00 0.00; H -1.04 0.29 0.18; H 0.42 0.63 -0.79; H 0.58 0.17 0.92; N 0.06 -1.42 -0.40; C -0.43 -2.23 0.74; H -1.46 -1.93 0.99; H -0.43 -3.30 0.50; H 0.20 -2.07 1.63; Si -0.90 -2.05 -2.20; C -2.27 -3.24 -1.70; H -1.99 -4.30 -1.70; H -2.69 -3.00 -0.71; H -3.09 -3.11 -2.42; C -1.86 -0.40 -2.22; H -1.27 0.52 -2.33; H -2.56 -0.45 -3.07; H -2.45 -0.30 -1.30; N -0.62 -2.14 -3.93; C -0.22 -1.01 -4.75; H -0.80 -0.97 -5.69; H 0.85 -1.06 -5.02; H -0.38 -0.06 -4.22; C -0.35 -3.39 -4.59; H -0.75 -4.24 -4.01; H -0.86 -3.43 -5.58; H 0.73 -3.57 -4.78; N 0.61 -3.25 -1.85; H 1.06 -3.56 -2.70; H 0.32 -4.07 -1.34; Si 1.73 -2.02 -0.88; O 2.58 -0.84 0.00; Si 3.80 -1.01 1.07; H 3.35 -1.68 2.32; H 4.95 -1.77 0.51; H 4.28 0.36 1.43; O 2.49 -3.26 -0.07; Si 2.71 -4.87 -0.21; H 3.14 -5.24 -1.58; H 3.73 -5.31 0.77; H 1.43 -5.59 0.07; O 2.21 -1.45 -2.37; Si 3.14 -0.13 -2.67; H 2.48 1.13 -2.23; H 4.49 -0.23 -2.04; H 3.32 -0.07 -4.14"}], "lowest_complexes_found": [{"what": "the reactants' complex", "enthalpy_over_the_free_reactants_at_298_K_kJ_mol": {"ωB97M-V": -31.4, "PW6B95-D3(BJ)": -29.4, "PBE0-D3(BJ)": -32.9, "r²SCAN-D4": -30.9, "range": "3.5 kJ/mol, 11% of their mean size", "signs": "agree"}, "entropy_at_298_K_J_mol_K": -196.6, "parting": ["Si–N 1.75 Å, order 0.96", "Si–N 1.69 Å, order 1.35"], "forming": ["Si–N 4.10 Å, order 0.00", "Si–N 4.02 Å, order 0.00"], "charge_on_the_first_reactants_atoms_e": 0.09}]}], "rates": {"°C": [100, 200, 300, 400], "log10_rate_constant_cm3_per_molecule_and_s": {"ωB97M-V": [-33.7, -30.8, -28.8, -27.4], "PW6B95-D3(BJ)": [-33.0, -30.2, -28.4, -27.0], "PBE0-D3(BJ)": [-33.6, -30.7, -28.7, -27.3], "r²SCAN-D4": [-34.1, -31.1, -29.1, -27.6], "range": [1.1, 0.9, 0.7, 0.6]}, "ωB97M-V_log10_chance_per_collision": [-24.1, -21.2, -19.3, -17.9], "ωB97M-V_limited_at_300_°C_by": "a saddle", "ωB97M-V_tunnelling_factor_at_the_highest_saddle": [1.0, 1.0, 1.0, 1.0]}, "doubts": ["Some of these results are doubtful; see the notes after them."], "notes_on_the_results": {"doubts": ["On the potential the singlet saddle's descent towards the reactants stops in a strained form, about 78 kJ/mol over them. The way between the two wasn't sought, so the barrier may be higher.", "In DFT the singlet path stops at an intermediate, and the rest of the way wasn't followed, so a higher saddle may have been missed."]}, "run_times": ["search over shapes, conformers and spins, with the learned potential OrbMol-v2, 2 runs (25 to 27 atoms): 79 to 131 s each on 16 vCPUs (AMD EPYC, Intel Xeon).", "ωB97X-D3(BJ) relaxations and vibrations, and single points in four functionals, in PySCF, 2 runs (21 to 27 atoms): 816 to 2,065 s each on 8 vCPUs (AMD EPYC, Intel Xeon).", "search over shapes, conformers and spins, with the learned potential OrbMol-v2, 2 runs (19 to 21 atoms): 65 to 90 s each on 4 vCPUs (AMD EPYC, Intel Xeon).", "ωB97X-D3(BJ) relaxations and vibrations, and single points in four functionals, in PySCF, 2 runs (19 to 25 atoms): 1,183 to 3,563 s each on 16 vCPUs (AMD EPYC).", "search for a reaction's path, with the learned potential OrbMol-v2 (46 atoms): 4,621 s on 16 vCPUs (AMD EPYC).", "ωB97X-D3(BJ) saddle search and vibrations, and single points in four functionals, in PySCF (46 atoms): 29,860 s on 32 vCPUs (AMD EPYC).", "ωB97X-D3(BJ) relaxation of a complex, its vibrations, and single points in four functionals, in PySCF (46 atoms): 15,164 s on 32 vCPUs (Intel Xeon).", "search for a reaction's path, with the learned potential OrbMol-v2 (46 atoms): 4,793 s on 32 vCPUs (AMD EPYC)."]}